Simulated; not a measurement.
{"series": "Core-level shifts of the host's atoms around an interstitial guest in rhombohedral LaAlO₃", "what_changes": "the guest and the charge, and with them at times the shape or the kind of site", "about": "These values are gathered from the members' own records, and the series may have further members that aren't given here. A pair of members is compared in the methods that have both. The methods disagree on it if two put it in opposite orders, each by more than any stated margin, and it's otherwise too close to tell if one is within that margin. Signs are counted likewise. A percentage is null where the mean size is within the margin. Agreement between methods doesn't show that they're right.", "quantities": [{"quantity": "the O 1s shift of any O that is bonded to H, or else of the defect's own O, or else of the one whose bonds it changes most, or if our count of bonds finds none, of the one within 5.5 Å that has the largest initial-state shift, against its own site in the perfect crystal (or, if it's on none, the mean of the sites), in eV", "methods_and_checks": ["Each is a ΔSCF shift in VASP, with a whole core hole, on r²SCAN's structure in a cell of 160 sites, and is positive for a higher binding energy. A small v is a vacancy. This method missed its lab check: r²SCAN's shifts of hosts' atoms were a mean 56% off those measured for the same bonds at surfaces, at interfaces and in films, mostly too large at charged defects and too small at neutral ones, and its shifts of guests were 89% off. That of Si–H in silicon had the wrong sign, and no metal's line was checked."], "members": [{"member": "H_i(+1)", "note": "The O is on or near a site of its own, 1.0 Å from the nearest part of the defect, and has 1 H at 0.98 Å, 2 Al at 1.97 to 2.07 Å and 4 La at 2.56 to 3.01 Å.", "r²SCAN": 2.48, "HSE06": 2.48, "PBEsol": 2.27}, {"member": "H_i(-1)", "note": "The O is on or near a site of its own, 2.1 Å from the nearest part of the defect, and has 2 Al at 1.92 Å and 4 La at 2.45 to 2.95 Å. It was chosen for its initial-state shift.", "r²SCAN": -0.36, "HSE06": -0.39, "PBEsol": -0.31}], "agreement": {"margin": 0.1, "all methods": {"on_each_member's_sign": {"agree": 2, "disagree": 0}, "on_each_pair's_order": {"agree": 1, "disagree": 0}}, "HSE06 against r²SCAN": {"on_each_member's_sign": {"agree": 2, "disagree": 0}, "on_each_pair's_order": {"agree": 1, "disagree": 0}, "mean_difference": -0.015, "mean_absolute_difference_as_percent_of_the_mean_size": 1.1, "mean_absolute_difference_in_changes_between_members_as_percent_of_their_mean_size": 1.1}, "PBEsol against r²SCAN": {"on_each_member's_sign": {"agree": 2, "disagree": 0}, "on_each_pair's_order": {"agree": 1, "disagree": 0}, "mean_difference": -0.08, "mean_absolute_difference_as_percent_of_the_mean_size": 9.2, "mean_absolute_difference_in_changes_between_members_as_percent_of_their_mean_size": 9.2}}}, {"quantity": "the Al 2p shift of the defect's own Al, or else of the one whose bonds it changes most, or if our count of bonds finds none, of the one within 5.5 Å that has the largest initial-state shift, against its own site in the perfect crystal (or, if it's on none, the mean of the sites), in eV", "methods_and_checks": ["Each is a ΔSCF shift in VASP, with a whole core hole, on r²SCAN's structure in a cell of 160 sites, and is positive for a higher binding energy. A small v is a vacancy. This method missed its lab check: r²SCAN's shifts of hosts' atoms were a mean 56% off those measured for the same bonds at surfaces, at interfaces and in films, mostly too large at charged defects and too small at neutral ones, and its shifts of guests were 89% off. That of Si–H in silicon had the wrong sign, and no metal's line was checked. In our tests on a few gas molecules, the frozen core of this PAW file for Al put two Al 2p shifts a mean 0.15 eV (12%) off all-electron ΔSCF's in PySCF."], "members": [{"member": "H_i(+1)", "note": "The Al is on or near a site of its own, 2.0 Å from the nearest part of the defect, and has 6 O at 1.81 to 2.07 Å. It was chosen for its initial-state shift.", "r²SCAN": 0.36, "HSE06": 0.37, "PBEsol": 0.33}, {"member": "H_i(-1)", "note": "The Al is on or near a site of its own, 4.7 Å from the nearest part of the defect, and has 6 O at 1.90 to 1.91 Å. It was chosen for its initial-state shift.", "r²SCAN": -0.07, "HSE06": -0.07, "PBEsol": -0.07}], "agreement": {"margin": 0.1, "all methods": {"on_each_member's_sign": {"agree": 1, "disagree": 0, "too_close_to_tell": 1}, "on_each_pair's_order": {"agree": 1, "disagree": 0}}, "HSE06 against r²SCAN": {"on_each_member's_sign": {"agree": 1, "disagree": 0, "too_close_to_tell": 1}, "on_each_pair's_order": {"agree": 1, "disagree": 0}, "mean_difference": 0.005, "mean_absolute_difference_as_percent_of_the_mean_size": 2.3, "mean_absolute_difference_in_changes_between_members_as_percent_of_their_mean_size": 2.3}, "PBEsol against r²SCAN": {"on_each_member's_sign": {"agree": 1, "disagree": 0, "too_close_to_tell": 1}, "on_each_pair's_order": {"agree": 1, "disagree": 0}, "mean_difference": -0.015, "mean_absolute_difference_as_percent_of_the_mean_size": 7.0, "mean_absolute_difference_in_changes_between_members_as_percent_of_their_mean_size": 7.0}}}]}